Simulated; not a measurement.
{"series": "Thermal ALD on TiSi(210) with SiH2I2", "what_changes": "the metal's precursor", "about": "These values are gathered from the members' own records, and the series may have further members that aren't given here. A pair of members is compared in the methods that have both. The methods disagree on it if two put it in opposite orders, each by more than any stated margin, and it's otherwise too close to tell if one is within that margin. Signs are counted likewise. A percentage is null where the mean size is within the margin. Agreement between methods doesn't show that they're right.", "quantities": [{"quantity": "the lowest temperature at which the precursor by itself goes on depositing its metal, or a carbide, nitride, oxide or phosphide of it, in K", "methods_and_checks": ["Our own mean-field simulations of thermal ALD on one face of the film, every 25 °C from 50 to 650 °C, with rate constants from plane-wave DFT: rev-vdW-DF2's structures and vibrations, and each functional's single points. Doses are 10 Pa of the precursor for 2 s and 100 Pa of each co-reactant for 10 s. optB88-vdW is close kin to rev-vdW-DF2, and RPBE has no dispersion, which can give a molecule a false barrier to landing. The model has only the film's own surface and buries free carbon only where a quantity says so, so it can miss the decomposition that ends a real window. It assumes that by-products never return, so that an uphill cycle can run, that a dose of Si or B limits itself, and that just one layer of a compound film can react in a cycle, and mixes freely. It also assumes that H and a co-reactant's own species don't crowd the precursor's, though in DFT's layers they do. Many windows rest on that, so a note gives rev-vdW-DF2's value with shared crowding where it differs. Each cycle has its own list of steps, whose choice can change a carbon-bearing precursor's growth hundreds of times, and decide whether there is any. A full layer can jam, since a step's products need their whole size in it, which can give a false lack of growth. Growth can be very sensitive to those sizes: making one residue 7% smaller cut one cycle's a hundredfold, and giving fragments that differ only in H their own sizes, in place of one, moved some onsets by over 200 K, in several functionals alike. Growth counts as the film's where it's near its composition, the precursor doesn't go on depositing with its residues, and no one foreign solid stays favoured, with over one atom a nm² of its foreign elements on the face, through all the doses (in unlimited growth, the precursor's) of the last cycle, or of most of the last ones where they swing. One usually is after some dose, so a real film may be impure. Growth doesn't count as self-limited where a longer dose of the precursor, or of a co-reactant with Al or Zn, was found to raise the deposit steeply, to several layers. All four functionals put every checked deposition from a halide, a carbonyl or RuO4 too far uphill, by about half of its enthalpy's mean size, so a lack of growth, or etching, may be false even where they agree. This model missed our pass mark against published processes (70% of each outcome right, and temperatures within 50 K, better than guessing their median and 75% in order). So did an earlier version, whose cases guided its changes. It ran at its own doses, on flat faces, and is fitted to no case, but wasn't built blind to any. Growth counted, self-limited or not, at any temperature that the paper tried, unless one foreign solid stayed favoured. The figures are rev-vdW-DF2's. Its new cases are too few for a pass. Of 6 processes that grew the metal, it grew it in 3, but all of those are just old cases with one more dose. In 6 that grew an oxide or a nitride, it grew no metal, but nothing else either. For 7 precursors, its temperatures of decomposition were a mean 219 K from the published ones (42% of the absolute temperature; +162 K with its sign), or 120 K (23%; +40 K) if their carbon can become graphite, against 85 K for guessing their median. Many of the published ones are only upper bounds, and one is disputed. On the old cases, which are no test of the changes, it grew the metal in 19 of the 24 that did (RPBE in 4, and rev-vdW-DF2 in 2 if every adsorbate crowds every other), and wrongly in 3 of the 11 that didn't. It was off by 78 K (16%; +58 K) in 18 lowest reported temperatures of growth, against 47 K for guessing, and by 267 K (50%; +255 K) in 8 of decomposition, or 126 K (24%; +37 K) with graphite, against 86 K. Temperatures outside 50 to 650 °C count as those ends, and without graphite 9 of the 15 precursors didn't decompose below 650 °C. Most of the processes that grew the metal burn the ligands of Ru, Rh or Ir, and none confirms the model's growth from a chloride, or of a silicide or an aluminide. The model also missed our pass mark on published processes for Co, Cu, Ni, Pt, W and four nitrides, with no silicide or aluminide among them. They were listed beforehand, but the model was then changed after runs on closely related cycles, and a few weren't calculated. In rev-vdW-DF2 it grew the metal in 13 of 15 that did (7 if every adsorbate crowds every other, and 4 in RPBE), though two of those were only a Cu precursor's own decomposition. The count stayed at 13 until more of nitrogen's steps were added, which made it 14, but that came after these results had been seen, so the gain is no test. It grew the metal in just 2 of 12 more that had been set aside as poorer tests. It grew a conducting nitride in 2 of 10 that did, and only from 450 °C. Of 28 that gave an oxide, another nitride or nothing, it wrongly grew the conductor in 11 (4 with that crowding), and nothing in 14. With O₂ or O₃ as the only co-reactant, all 12 processes of Co, Cu, Ni and W really gave oxides, but it gave the metal in 7. It was off by a mean 122 K (23% of the absolute temperature; +89 K with its sign) in 11 lowest reported temperatures of growth, most of all on the nitrides, against 79 K for guessing their median. In 11 temperatures of decomposition, many only bounds and none on Cu or Ni, it was off by 264 K (51%; +264 K), or 135 K (26%; +84 K) with graphite, against 66 K. Those figures count as 650 °C the 2 that didn't grow below that, and the 7 that didn't decompose (1 with graphite)."], "members": [{"member": "Ti(C6H6)2", "note": "No temperature can be given in rev-vdW-DF2, r²SCAN+rVV10, optB88-vdW and RPBE. The precursor's carbon has no sink in the model's main runs, so any that stays shuts the face, and limits the growth by assumption. A lack of deposition by the precursor alone, or a window's upper end, is therefore no sign that it's stable. In the other limit, if its carbon can also become graphite with no barrier, which may be too easy, the precursor alone first goes on depositing at 425 °C in rev-vdW-DF2. Only bare C atoms and chains become graphite, so any other fragments can jam the face, and delay that by over 100 K."}, {"member": "Ti(CH3)2Cp2", "note": "No temperature can be given in rev-vdW-DF2, r²SCAN+rVV10 and RPBE. With shared crowding, 723 K. Any metal from the precursor by itself grows at this compound face's rates, though it would soon cover the face, so such growth may be false. The precursor's carbon has no sink in the model's main runs, so any that stays shuts the face, and limits the growth by assumption. A lack of deposition by the precursor alone, or a window's upper end, is therefore no sign that it's stable. In the other limit, if its carbon can also become graphite with no barrier, which may be too easy, the precursor alone first goes on depositing at 325 °C in rev-vdW-DF2. Only bare C atoms and chains become graphite, so any other fragments can jam the face, and delay that by over 100 K.", "optB88-vdW": 873.0}, {"member": "Ti(N(CH3)2)3Cp", "note": "No temperature can be given in rev-vdW-DF2, r²SCAN+rVV10, optB88-vdW and RPBE. The precursor's carbon has no sink in the model's main runs, so any that stays shuts the face, and limits the growth by assumption. A lack of deposition by the precursor alone, or a window's upper end, is therefore no sign that it's stable. In the other limit, if its carbon can also become graphite with no barrier, which may be too easy, the precursor alone first goes on depositing at 400 °C in rev-vdW-DF2. Only bare C atoms and chains become graphite, so any other fragments can jam the face, and delay that by over 100 K."}, {"member": "Ti(N(CH3)2)4", "note": "No temperature can be given in RPBE. With shared crowding, 498 K. Any metal from the precursor by itself grows at this compound face's rates, though it would soon cover the face, so such growth may be false. The precursor's carbon has no sink in the model's main runs, so any that stays shuts the face, and limits the growth by assumption. A lack of deposition by the precursor alone, or a window's upper end, is therefore no sign that it's stable. In the other limit, if its carbon can also become graphite with no barrier, which may be too easy, the precursor alone first goes on depositing at 200 °C in rev-vdW-DF2. Only bare C atoms and chains become graphite, so any other fragments can jam the face, and delay that by over 100 K.", "rev-vdW-DF2": 548.0, "r²SCAN+rVV10": 598.0, "optB88-vdW": 548.0}, {"member": "TiBr4", "note": "None up to 923 K in rev-vdW-DF2, r²SCAN+rVV10, optB88-vdW and RPBE."}, {"member": "TiCl4", "note": "None up to 923 K in rev-vdW-DF2, r²SCAN+rVV10, optB88-vdW and RPBE."}, {"member": "TiCpCl3", "note": "No temperature can be given in rev-vdW-DF2, r²SCAN+rVV10, optB88-vdW and RPBE. With shared crowding, 848 K. The precursor's carbon has no sink in the model's main runs, so any that stays shuts the face, and limits the growth by assumption. A lack of deposition by the precursor alone, or a window's upper end, is therefore no sign that it's stable. In the other limit, if its carbon can also become graphite with no barrier, which may be too easy, the precursor alone first goes on depositing at 350 °C in rev-vdW-DF2. Only bare C atoms and chains become graphite, so any other fragments can jam the face, and delay that by over 100 K."}, {"member": "TiI4", "note": "None up to 923 K in rev-vdW-DF2, r²SCAN+rVV10, optB88-vdW and RPBE."}]}, {"quantity": "the lowest temperature at which one dose of the precursor by itself leaves a C atom a nm² in broken ligands, in K", "methods_and_checks": ["Our own mean-field simulations of thermal ALD on one face of the film, every 25 °C from 50 to 650 °C, with rate constants from plane-wave DFT: rev-vdW-DF2's structures and vibrations, and each functional's single points. Doses are 10 Pa of the precursor for 2 s and 100 Pa of each co-reactant for 10 s. optB88-vdW is close kin to rev-vdW-DF2, and RPBE has no dispersion, which can give a molecule a false barrier to landing. The model has only the film's own surface and buries free carbon only where a quantity says so, so it can miss the decomposition that ends a real window. It assumes that by-products never return, so that an uphill cycle can run, that a dose of Si or B limits itself, and that just one layer of a compound film can react in a cycle, and mixes freely. It also assumes that H and a co-reactant's own species don't crowd the precursor's, though in DFT's layers they do. Many windows rest on that, so a note gives rev-vdW-DF2's value with shared crowding where it differs. Each cycle has its own list of steps, whose choice can change a carbon-bearing precursor's growth hundreds of times, and decide whether there is any. A full layer can jam, since a step's products need their whole size in it, which can give a false lack of growth. Growth can be very sensitive to those sizes: making one residue 7% smaller cut one cycle's a hundredfold, and giving fragments that differ only in H their own sizes, in place of one, moved some onsets by over 200 K, in several functionals alike. Growth counts as the film's where it's near its composition, the precursor doesn't go on depositing with its residues, and no one foreign solid stays favoured, with over one atom a nm² of its foreign elements on the face, through all the doses (in unlimited growth, the precursor's) of the last cycle, or of most of the last ones where they swing. One usually is after some dose, so a real film may be impure. Growth doesn't count as self-limited where a longer dose of the precursor, or of a co-reactant with Al or Zn, was found to raise the deposit steeply, to several layers. All four functionals put every checked deposition from a halide, a carbonyl or RuO4 too far uphill, by about half of its enthalpy's mean size, so a lack of growth, or etching, may be false even where they agree. This model missed our pass mark against published processes (70% of each outcome right, and temperatures within 50 K, better than guessing their median and 75% in order). So did an earlier version, whose cases guided its changes. It ran at its own doses, on flat faces, and is fitted to no case, but wasn't built blind to any. Growth counted, self-limited or not, at any temperature that the paper tried, unless one foreign solid stayed favoured. The figures are rev-vdW-DF2's. Its new cases are too few for a pass. Of 6 processes that grew the metal, it grew it in 3, but all of those are just old cases with one more dose. In 6 that grew an oxide or a nitride, it grew no metal, but nothing else either. For 7 precursors, its temperatures of decomposition were a mean 219 K from the published ones (42% of the absolute temperature; +162 K with its sign), or 120 K (23%; +40 K) if their carbon can become graphite, against 85 K for guessing their median. Many of the published ones are only upper bounds, and one is disputed. On the old cases, which are no test of the changes, it grew the metal in 19 of the 24 that did (RPBE in 4, and rev-vdW-DF2 in 2 if every adsorbate crowds every other), and wrongly in 3 of the 11 that didn't. It was off by 78 K (16%; +58 K) in 18 lowest reported temperatures of growth, against 47 K for guessing, and by 267 K (50%; +255 K) in 8 of decomposition, or 126 K (24%; +37 K) with graphite, against 86 K. Temperatures outside 50 to 650 °C count as those ends, and without graphite 9 of the 15 precursors didn't decompose below 650 °C. Most of the processes that grew the metal burn the ligands of Ru, Rh or Ir, and none confirms the model's growth from a chloride, or of a silicide or an aluminide. The model also missed our pass mark on published processes for Co, Cu, Ni, Pt, W and four nitrides, with no silicide or aluminide among them. They were listed beforehand, but the model was then changed after runs on closely related cycles, and a few weren't calculated. In rev-vdW-DF2 it grew the metal in 13 of 15 that did (7 if every adsorbate crowds every other, and 4 in RPBE), though two of those were only a Cu precursor's own decomposition. The count stayed at 13 until more of nitrogen's steps were added, which made it 14, but that came after these results had been seen, so the gain is no test. It grew the metal in just 2 of 12 more that had been set aside as poorer tests. It grew a conducting nitride in 2 of 10 that did, and only from 450 °C. Of 28 that gave an oxide, another nitride or nothing, it wrongly grew the conductor in 11 (4 with that crowding), and nothing in 14. With O₂ or O₃ as the only co-reactant, all 12 processes of Co, Cu, Ni and W really gave oxides, but it gave the metal in 7. It was off by a mean 122 K (23% of the absolute temperature; +89 K with its sign) in 11 lowest reported temperatures of growth, most of all on the nitrides, against 79 K for guessing their median. In 11 temperatures of decomposition, many only bounds and none on Cu or Ni, it was off by 264 K (51%; +264 K), or 135 K (26%; +84 K) with graphite, against 66 K. Those figures count as 650 °C the 2 that didn't grow below that, and the 7 that didn't decompose (1 with graphite)."], "members": [{"member": "Ti(C6H6)2", "note": "None up to 923 K in RPBE. Perhaps lower in rev-vdW-DF2, r²SCAN+rVV10 and optB88-vdW. The precursor's carbon has no sink in the model's main runs, so any that stays shuts the face, and limits the growth by assumption. A lack of deposition by the precursor alone, or a window's upper end, is therefore no sign that it's stable. In the other limit, if its carbon can also become graphite with no barrier, which may be too easy, the precursor alone first goes on depositing at 425 °C in rev-vdW-DF2. Only bare C atoms and chains become graphite, so any other fragments can jam the face, and delay that by over 100 K.", "rev-vdW-DF2": 323.0, "r²SCAN+rVV10": 323.0, "optB88-vdW": 323.0}, {"member": "Ti(CH3)2Cp2", "note": "None up to 923 K in RPBE. Perhaps lower in rev-vdW-DF2. With shared crowding, 373 K. Any metal from the precursor by itself grows at this compound face's rates, though it would soon cover the face, so such growth may be false. The precursor's carbon has no sink in the model's main runs, so any that stays shuts the face, and limits the growth by assumption. A lack of deposition by the precursor alone, or a window's upper end, is therefore no sign that it's stable. In the other limit, if its carbon can also become graphite with no barrier, which may be too easy, the precursor alone first goes on depositing at 325 °C in rev-vdW-DF2. Only bare C atoms and chains become graphite, so any other fragments can jam the face, and delay that by over 100 K.", "rev-vdW-DF2": 323.0, "r²SCAN+rVV10": 373.0, "optB88-vdW": 348.0}, {"member": "Ti(N(CH3)2)3Cp", "note": "None up to 923 K in RPBE. Perhaps lower in rev-vdW-DF2, r²SCAN+rVV10 and optB88-vdW. The precursor's carbon has no sink in the model's main runs, so any that stays shuts the face, and limits the growth by assumption. A lack of deposition by the precursor alone, or a window's upper end, is therefore no sign that it's stable. In the other limit, if its carbon can also become graphite with no barrier, which may be too easy, the precursor alone first goes on depositing at 400 °C in rev-vdW-DF2. Only bare C atoms and chains become graphite, so any other fragments can jam the face, and delay that by over 100 K.", "rev-vdW-DF2": 323.0, "r²SCAN+rVV10": 323.0, "optB88-vdW": 323.0}, {"member": "Ti(N(CH3)2)4", "note": "None up to 923 K in RPBE. Perhaps lower in rev-vdW-DF2 and optB88-vdW. With shared crowding, 398 K. Any metal from the precursor by itself grows at this compound face's rates, though it would soon cover the face, so such growth may be false. The precursor's carbon has no sink in the model's main runs, so any that stays shuts the face, and limits the growth by assumption. A lack of deposition by the precursor alone, or a window's upper end, is therefore no sign that it's stable. In the other limit, if its carbon can also become graphite with no barrier, which may be too easy, the precursor alone first goes on depositing at 200 °C in rev-vdW-DF2. Only bare C atoms and chains become graphite, so any other fragments can jam the face, and delay that by over 100 K.", "rev-vdW-DF2": 323.0, "r²SCAN+rVV10": 398.0, "optB88-vdW": 323.0}, {"member": "TiCpCl3", "note": "With shared crowding, 448 K. The precursor's carbon has no sink in the model's main runs, so any that stays shuts the face, and limits the growth by assumption. A lack of deposition by the precursor alone, or a window's upper end, is therefore no sign that it's stable. In the other limit, if its carbon can also become graphite with no barrier, which may be too easy, the precursor alone first goes on depositing at 350 °C in rev-vdW-DF2. Only bare C atoms and chains become graphite, so any other fragments can jam the face, and delay that by over 100 K.", "rev-vdW-DF2": 473.0, "r²SCAN+rVV10": 448.0, "optB88-vdW": 473.0, "RPBE": 748.0}], "agreement": {"margin": 25.0, "all methods but RPBE": {"on_each_member's_sign": {"agree": 5, "disagree": 0}, "on_each_pair's_order": {"agree": 4, "disagree": 0, "too_close_to_tell": 6}}, "all methods": {"on_each_member's_sign": {"agree": 5, "disagree": 0}, "on_each_pair's_order": {"agree": 4, "disagree": 0, "too_close_to_tell": 6}}, "r²SCAN+rVV10 against rev-vdW-DF2": {"on_each_member's_sign": {"agree": 5, "disagree": 0}, "on_each_pair's_order": {"agree": 4, "disagree": 0, "too_close_to_tell": 6}, "mean_difference": 20.0, "mean_absolute_difference_as_percent_of_the_mean_size": 8.5, "mean_absolute_difference_in_changes_between_members_as_percent_of_their_mean_size": 83.3}, "optB88-vdW against rev-vdW-DF2": {"on_each_member's_sign": {"agree": 5, "disagree": 0}, "on_each_pair's_order": {"agree": 4, "disagree": 0, "too_close_to_tell": 6}, "mean_difference": 5.0, "mean_absolute_difference_as_percent_of_the_mean_size": 1.4, "mean_absolute_difference_in_changes_between_members_as_percent_of_their_mean_size": 16.7}}}, {"quantity": "the lowest temperature at which the precursor by itself goes on depositing if its carbon can also become graphite with no barrier, in K", "methods_and_checks": ["Our own mean-field simulations of thermal ALD on one face of the film, every 25 °C from 50 to 650 °C, with rate constants from plane-wave DFT: rev-vdW-DF2's structures and vibrations, and each functional's single points. Doses are 10 Pa of the precursor for 2 s and 100 Pa of each co-reactant for 10 s. optB88-vdW is close kin to rev-vdW-DF2, and RPBE has no dispersion, which can give a molecule a false barrier to landing. The model has only the film's own surface and buries free carbon only where a quantity says so, so it can miss the decomposition that ends a real window. It assumes that by-products never return, so that an uphill cycle can run, that a dose of Si or B limits itself, and that just one layer of a compound film can react in a cycle, and mixes freely. It also assumes that H and a co-reactant's own species don't crowd the precursor's, though in DFT's layers they do. Many windows rest on that, so a note gives rev-vdW-DF2's value with shared crowding where it differs. Each cycle has its own list of steps, whose choice can change a carbon-bearing precursor's growth hundreds of times, and decide whether there is any. A full layer can jam, since a step's products need their whole size in it, which can give a false lack of growth. Growth can be very sensitive to those sizes: making one residue 7% smaller cut one cycle's a hundredfold, and giving fragments that differ only in H their own sizes, in place of one, moved some onsets by over 200 K, in several functionals alike. Growth counts as the film's where it's near its composition, the precursor doesn't go on depositing with its residues, and no one foreign solid stays favoured, with over one atom a nm² of its foreign elements on the face, through all the doses (in unlimited growth, the precursor's) of the last cycle, or of most of the last ones where they swing. One usually is after some dose, so a real film may be impure. Growth doesn't count as self-limited where a longer dose of the precursor, or of a co-reactant with Al or Zn, was found to raise the deposit steeply, to several layers. All four functionals put every checked deposition from a halide, a carbonyl or RuO4 too far uphill, by about half of its enthalpy's mean size, so a lack of growth, or etching, may be false even where they agree. This model missed our pass mark against published processes (70% of each outcome right, and temperatures within 50 K, better than guessing their median and 75% in order). So did an earlier version, whose cases guided its changes. It ran at its own doses, on flat faces, and is fitted to no case, but wasn't built blind to any. Growth counted, self-limited or not, at any temperature that the paper tried, unless one foreign solid stayed favoured. The figures are rev-vdW-DF2's. Its new cases are too few for a pass. Of 6 processes that grew the metal, it grew it in 3, but all of those are just old cases with one more dose. In 6 that grew an oxide or a nitride, it grew no metal, but nothing else either. For 7 precursors, its temperatures of decomposition were a mean 219 K from the published ones (42% of the absolute temperature; +162 K with its sign), or 120 K (23%; +40 K) if their carbon can become graphite, against 85 K for guessing their median. Many of the published ones are only upper bounds, and one is disputed. On the old cases, which are no test of the changes, it grew the metal in 19 of the 24 that did (RPBE in 4, and rev-vdW-DF2 in 2 if every adsorbate crowds every other), and wrongly in 3 of the 11 that didn't. It was off by 78 K (16%; +58 K) in 18 lowest reported temperatures of growth, against 47 K for guessing, and by 267 K (50%; +255 K) in 8 of decomposition, or 126 K (24%; +37 K) with graphite, against 86 K. Temperatures outside 50 to 650 °C count as those ends, and without graphite 9 of the 15 precursors didn't decompose below 650 °C. Most of the processes that grew the metal burn the ligands of Ru, Rh or Ir, and none confirms the model's growth from a chloride, or of a silicide or an aluminide. The model also missed our pass mark on published processes for Co, Cu, Ni, Pt, W and four nitrides, with no silicide or aluminide among them. They were listed beforehand, but the model was then changed after runs on closely related cycles, and a few weren't calculated. In rev-vdW-DF2 it grew the metal in 13 of 15 that did (7 if every adsorbate crowds every other, and 4 in RPBE), though two of those were only a Cu precursor's own decomposition. The count stayed at 13 until more of nitrogen's steps were added, which made it 14, but that came after these results had been seen, so the gain is no test. It grew the metal in just 2 of 12 more that had been set aside as poorer tests. It grew a conducting nitride in 2 of 10 that did, and only from 450 °C. Of 28 that gave an oxide, another nitride or nothing, it wrongly grew the conductor in 11 (4 with that crowding), and nothing in 14. With O₂ or O₃ as the only co-reactant, all 12 processes of Co, Cu, Ni and W really gave oxides, but it gave the metal in 7. It was off by a mean 122 K (23% of the absolute temperature; +89 K with its sign) in 11 lowest reported temperatures of growth, most of all on the nitrides, against 79 K for guessing their median. In 11 temperatures of decomposition, many only bounds and none on Cu or Ni, it was off by 264 K (51%; +264 K), or 135 K (26%; +84 K) with graphite, against 66 K. Those figures count as 650 °C the 2 that didn't grow below that, and the 7 that didn't decompose (1 with graphite)."], "members": [{"member": "Ti(C6H6)2", "note": "No temperature can be given in RPBE. The precursor's carbon has no sink in the model's main runs, so any that stays shuts the face, and limits the growth by assumption. A lack of deposition by the precursor alone, or a window's upper end, is therefore no sign that it's stable. In the other limit, if its carbon can also become graphite with no barrier, which may be too easy, the precursor alone first goes on depositing at 425 °C in rev-vdW-DF2. Only bare C atoms and chains become graphite, so any other fragments can jam the face, and delay that by over 100 K.", "rev-vdW-DF2": 698.0, "r²SCAN+rVV10": 698.0, "optB88-vdW": 648.0}, {"member": "Ti(CH3)2Cp2", "note": "No temperature can be given in RPBE. Any metal from the precursor by itself grows at this compound face's rates, though it would soon cover the face, so such growth may be false. The precursor's carbon has no sink in the model's main runs, so any that stays shuts the face, and limits the growth by assumption. A lack of deposition by the precursor alone, or a window's upper end, is therefore no sign that it's stable. In the other limit, if its carbon can also become graphite with no barrier, which may be too easy, the precursor alone first goes on depositing at 325 °C in rev-vdW-DF2. Only bare C atoms and chains become graphite, so any other fragments can jam the face, and delay that by over 100 K.", "rev-vdW-DF2": 598.0, "r²SCAN+rVV10": 623.0, "optB88-vdW": 598.0}, {"member": "Ti(N(CH3)2)3Cp", "note": "No temperature can be given in RPBE. With shared crowding, 648 K. The precursor's carbon has no sink in the model's main runs, so any that stays shuts the face, and limits the growth by assumption. A lack of deposition by the precursor alone, or a window's upper end, is therefore no sign that it's stable. In the other limit, if its carbon can also become graphite with no barrier, which may be too easy, the precursor alone first goes on depositing at 400 °C in rev-vdW-DF2. Only bare C atoms and chains become graphite, so any other fragments can jam the face, and delay that by over 100 K.", "rev-vdW-DF2": 673.0, "r²SCAN+rVV10": 873.0, "optB88-vdW": 548.0}, {"member": "Ti(N(CH3)2)4", "note": "No temperature can be given in RPBE. With shared crowding, 498 K. Any metal from the precursor by itself grows at this compound face's rates, though it would soon cover the face, so such growth may be false. The precursor's carbon has no sink in the model's main runs, so any that stays shuts the face, and limits the growth by assumption. A lack of deposition by the precursor alone, or a window's upper end, is therefore no sign that it's stable. In the other limit, if its carbon can also become graphite with no barrier, which may be too easy, the precursor alone first goes on depositing at 200 °C in rev-vdW-DF2. Only bare C atoms and chains become graphite, so any other fragments can jam the face, and delay that by over 100 K.", "rev-vdW-DF2": 473.0, "r²SCAN+rVV10": 523.0, "optB88-vdW": 498.0}, {"member": "TiCpCl3", "note": "The precursor's carbon has no sink in the model's main runs, so any that stays shuts the face, and limits the growth by assumption. A lack of deposition by the precursor alone, or a window's upper end, is therefore no sign that it's stable. In the other limit, if its carbon can also become graphite with no barrier, which may be too easy, the precursor alone first goes on depositing at 350 °C in rev-vdW-DF2. Only bare C atoms and chains become graphite, so any other fragments can jam the face, and delay that by over 100 K.", "rev-vdW-DF2": 623.0, "r²SCAN+rVV10": 648.0, "optB88-vdW": 623.0, "RPBE": 773.0}], "agreement": {"margin": 25.0, "all methods but RPBE": {"on_each_member's_sign": {"agree": 5, "disagree": 0}, "on_each_pair's_order": {"agree": 5, "disagree": 3, "too_close_to_tell": 2}}, "all methods": {"on_each_member's_sign": {"agree": 5, "disagree": 0}, "on_each_pair's_order": {"agree": 5, "disagree": 3, "too_close_to_tell": 2}}, "r²SCAN+rVV10 against rev-vdW-DF2": {"on_each_member's_sign": {"agree": 5, "disagree": 0}, "on_each_pair's_order": {"agree": 8, "disagree": 0, "too_close_to_tell": 2}, "mean_difference": 60.0, "mean_absolute_difference_as_percent_of_the_mean_size": 9.8, "mean_absolute_difference_in_changes_between_members_as_percent_of_their_mean_size": 81.0}, "optB88-vdW against rev-vdW-DF2": {"on_each_member's_sign": {"agree": 5, "disagree": 0}, "on_each_pair's_order": {"agree": 5, "disagree": 2, "too_close_to_tell": 3}, "mean_difference": -30.0, "mean_absolute_difference_as_percent_of_the_mean_size": 6.5, "mean_absolute_difference_in_changes_between_members_as_percent_of_their_mean_size": 66.7}}}, {"quantity": "the width of the film's window of self-limited growth up to 400 °C, in K (25 for each temperature in it)", "methods_and_checks": ["Our own mean-field simulations of thermal ALD on one face of the film, every 25 °C from 50 to 650 °C, with rate constants from plane-wave DFT: rev-vdW-DF2's structures and vibrations, and each functional's single points. Doses are 10 Pa of the precursor for 2 s and 100 Pa of each co-reactant for 10 s. optB88-vdW is close kin to rev-vdW-DF2, and RPBE has no dispersion, which can give a molecule a false barrier to landing. The model has only the film's own surface and buries free carbon only where a quantity says so, so it can miss the decomposition that ends a real window. It assumes that by-products never return, so that an uphill cycle can run, that a dose of Si or B limits itself, and that just one layer of a compound film can react in a cycle, and mixes freely. It also assumes that H and a co-reactant's own species don't crowd the precursor's, though in DFT's layers they do. Many windows rest on that, so a note gives rev-vdW-DF2's value with shared crowding where it differs. Each cycle has its own list of steps, whose choice can change a carbon-bearing precursor's growth hundreds of times, and decide whether there is any. A full layer can jam, since a step's products need their whole size in it, which can give a false lack of growth. Growth can be very sensitive to those sizes: making one residue 7% smaller cut one cycle's a hundredfold, and giving fragments that differ only in H their own sizes, in place of one, moved some onsets by over 200 K, in several functionals alike. Growth counts as the film's where it's near its composition, the precursor doesn't go on depositing with its residues, and no one foreign solid stays favoured, with over one atom a nm² of its foreign elements on the face, through all the doses (in unlimited growth, the precursor's) of the last cycle, or of most of the last ones where they swing. One usually is after some dose, so a real film may be impure. Growth doesn't count as self-limited where a longer dose of the precursor, or of a co-reactant with Al or Zn, was found to raise the deposit steeply, to several layers. All four functionals put every checked deposition from a halide, a carbonyl or RuO4 too far uphill, by about half of its enthalpy's mean size, so a lack of growth, or etching, may be false even where they agree. This model missed our pass mark against published processes (70% of each outcome right, and temperatures within 50 K, better than guessing their median and 75% in order). So did an earlier version, whose cases guided its changes. It ran at its own doses, on flat faces, and is fitted to no case, but wasn't built blind to any. Growth counted, self-limited or not, at any temperature that the paper tried, unless one foreign solid stayed favoured. The figures are rev-vdW-DF2's. Its new cases are too few for a pass. Of 6 processes that grew the metal, it grew it in 3, but all of those are just old cases with one more dose. In 6 that grew an oxide or a nitride, it grew no metal, but nothing else either. For 7 precursors, its temperatures of decomposition were a mean 219 K from the published ones (42% of the absolute temperature; +162 K with its sign), or 120 K (23%; +40 K) if their carbon can become graphite, against 85 K for guessing their median. Many of the published ones are only upper bounds, and one is disputed. On the old cases, which are no test of the changes, it grew the metal in 19 of the 24 that did (RPBE in 4, and rev-vdW-DF2 in 2 if every adsorbate crowds every other), and wrongly in 3 of the 11 that didn't. It was off by 78 K (16%; +58 K) in 18 lowest reported temperatures of growth, against 47 K for guessing, and by 267 K (50%; +255 K) in 8 of decomposition, or 126 K (24%; +37 K) with graphite, against 86 K. Temperatures outside 50 to 650 °C count as those ends, and without graphite 9 of the 15 precursors didn't decompose below 650 °C. Most of the processes that grew the metal burn the ligands of Ru, Rh or Ir, and none confirms the model's growth from a chloride, or of a silicide or an aluminide. The model also missed our pass mark on published processes for Co, Cu, Ni, Pt, W and four nitrides, with no silicide or aluminide among them. They were listed beforehand, but the model was then changed after runs on closely related cycles, and a few weren't calculated. In rev-vdW-DF2 it grew the metal in 13 of 15 that did (7 if every adsorbate crowds every other, and 4 in RPBE), though two of those were only a Cu precursor's own decomposition. The count stayed at 13 until more of nitrogen's steps were added, which made it 14, but that came after these results had been seen, so the gain is no test. It grew the metal in just 2 of 12 more that had been set aside as poorer tests. It grew a conducting nitride in 2 of 10 that did, and only from 450 °C. Of 28 that gave an oxide, another nitride or nothing, it wrongly grew the conductor in 11 (4 with that crowding), and nothing in 14. With O₂ or O₃ as the only co-reactant, all 12 processes of Co, Cu, Ni and W really gave oxides, but it gave the metal in 7. It was off by a mean 122 K (23% of the absolute temperature; +89 K with its sign) in 11 lowest reported temperatures of growth, most of all on the nitrides, against 79 K for guessing their median. In 11 temperatures of decomposition, many only bounds and none on Cu or Ni, it was off by 264 K (51%; +264 K), or 135 K (26%; +84 K) with graphite, against 66 K. Those figures count as 650 °C the 2 that didn't grow below that, and the 7 that didn't decompose (1 with graphite)."], "members": [{"member": "Ti(C6H6)2", "note": "The precursor's carbon has no sink in the model's main runs, so any that stays shuts the face, and limits the growth by assumption. A lack of deposition by the precursor alone, or a window's upper end, is therefore no sign that it's stable. In the other limit, if its carbon can also become graphite with no barrier, which may be too easy, the precursor alone first goes on depositing at 425 °C in rev-vdW-DF2. Only bare C atoms and chains become graphite, so any other fragments can jam the face, and delay that by over 100 K. ", "rev-vdW-DF2": 0.0, "r²SCAN+rVV10": 0.0, "optB88-vdW": 0.0, "RPBE": 0.0}, {"member": "Ti(CH3)2Cp2", "note": "Any metal from the precursor by itself grows at this compound face's rates, though it would soon cover the face, so such growth may be false. The precursor's carbon has no sink in the model's main runs, so any that stays shuts the face, and limits the growth by assumption. A lack of deposition by the precursor alone, or a window's upper end, is therefore no sign that it's stable. In the other limit, if its carbon can also become graphite with no barrier, which may be too easy, the precursor alone first goes on depositing at 325 °C in rev-vdW-DF2. Only bare C atoms and chains become graphite, so any other fragments can jam the face, and delay that by over 100 K. At 400 °C in optB88-vdW the cycles don't settle, but swing, and their mean is given. Such swings need the model's uniform layer, and may not be real.", "rev-vdW-DF2": 0.0, "r²SCAN+rVV10": 0.0, "optB88-vdW": 0.0, "RPBE": 0.0}, {"member": "Ti(N(CH3)2)3Cp", "note": "The precursor's carbon has no sink in the model's main runs, so any that stays shuts the face, and limits the growth by assumption. A lack of deposition by the precursor alone, or a window's upper end, is therefore no sign that it's stable. In the other limit, if its carbon can also become graphite with no barrier, which may be too easy, the precursor alone first goes on depositing at 400 °C in rev-vdW-DF2. Only bare C atoms and chains become graphite, so any other fragments can jam the face, and delay that by over 100 K. At 400 °C in rev-vdW-DF2; 375 to 400 °C in optB88-vdW the cycles don't settle, but swing, and their mean is given. Such swings need the model's uniform layer, and may not be real.", "rev-vdW-DF2": 0.0, "r²SCAN+rVV10": 0.0, "optB88-vdW": 0.0, "RPBE": 0.0}, {"member": "Ti(N(CH3)2)4", "note": "Any metal from the precursor by itself grows at this compound face's rates, though it would soon cover the face, so such growth may be false. The precursor's carbon has no sink in the model's main runs, so any that stays shuts the face, and limits the growth by assumption. A lack of deposition by the precursor alone, or a window's upper end, is therefore no sign that it's stable. In the other limit, if its carbon can also become graphite with no barrier, which may be too easy, the precursor alone first goes on depositing at 200 °C in rev-vdW-DF2. Only bare C atoms and chains become graphite, so any other fragments can jam the face, and delay that by over 100 K. Growth counts as self-limited at 275 to 350 °C in optB88-vdW, though it's unlimited at a lower temperature. Only thresholds tell the two apart, so it may still rise in step with the dose.", "rev-vdW-DF2": 0.0, "r²SCAN+rVV10": 0.0, "optB88-vdW": 0.0, "RPBE": 0.0}, {"member": "TiBr4", "rev-vdW-DF2": 0.0, "r²SCAN+rVV10": 0.0, "optB88-vdW": 0.0, "RPBE": 0.0}, {"member": "TiCl4", "note": "TiCl3 leaves as fast as its vapour pressure in the model allows at 225 °C in optB88-vdW. That rate is an upper bound, and the pressure can be several powers of ten off, so any etching, onset or end of growth there is unsure.", "rev-vdW-DF2": 0.0, "r²SCAN+rVV10": 0.0, "optB88-vdW": 0.0, "RPBE": 0.0}, {"member": "TiCpCl3", "note": "The precursor's carbon has no sink in the model's main runs, so any that stays shuts the face, and limits the growth by assumption. A lack of deposition by the precursor alone, or a window's upper end, is therefore no sign that it's stable. In the other limit, if its carbon can also become graphite with no barrier, which may be too easy, the precursor alone first goes on depositing at 350 °C in rev-vdW-DF2. Only bare C atoms and chains become graphite, so any other fragments can jam the face, and delay that by over 100 K. At 400 °C in optB88-vdW the cycles don't settle, but swing, and their mean is given. Such swings need the model's uniform layer, and may not be real.", "rev-vdW-DF2": 0.0, "r²SCAN+rVV10": 0.0, "optB88-vdW": 0.0, "RPBE": 0.0}, {"member": "TiI4", "rev-vdW-DF2": 0.0, "r²SCAN+rVV10": 0.0, "optB88-vdW": 0.0, "RPBE": 0.0}], "agreement": {"margin": 25.0, "all methods but RPBE": {"on_each_member's_sign": {"agree": 0, "disagree": 0, "too_close_to_tell": 8}, "on_each_pair's_order": {"agree": 0, "disagree": 0, "too_close_to_tell": 28}}, "all methods": {"on_each_member's_sign": {"agree": 0, "disagree": 0, "too_close_to_tell": 8}, "on_each_pair's_order": {"agree": 0, "disagree": 0, "too_close_to_tell": 28}}, "r²SCAN+rVV10 against rev-vdW-DF2": {"on_each_member's_sign": {"agree": 0, "disagree": 0, "too_close_to_tell": 8}, "on_each_pair's_order": {"agree": 0, "disagree": 0, "too_close_to_tell": 28}, "mean_difference": 0.0, "mean_absolute_difference_as_percent_of_the_mean_size": null, "mean_absolute_difference_in_changes_between_members_as_percent_of_their_mean_size": null}, "optB88-vdW against rev-vdW-DF2": {"on_each_member's_sign": {"agree": 0, "disagree": 0, "too_close_to_tell": 8}, "on_each_pair's_order": {"agree": 0, "disagree": 0, "too_close_to_tell": 28}, "mean_difference": 0.0, "mean_absolute_difference_as_percent_of_the_mean_size": null, "mean_absolute_difference_in_changes_between_members_as_percent_of_their_mean_size": null}, "RPBE against rev-vdW-DF2": {"on_each_member's_sign": {"agree": 0, "disagree": 0, "too_close_to_tell": 8}, "on_each_pair's_order": {"agree": 0, "disagree": 0, "too_close_to_tell": 28}, "mean_difference": 0.0, "mean_absolute_difference_as_percent_of_the_mean_size": null, "mean_absolute_difference_in_changes_between_members_as_percent_of_their_mean_size": null}}}]}